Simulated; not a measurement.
{"title": "A molecule breaks one of a surface atom's bonds (the etchant: I₂; the proton's relay: none; the surface: Ge(110), with one H on each top Ge atom; the site: 1; the bond: to *Ge (a back bond); the atom's end groups: I₃; the atom's bonds to the solid: 1; the earlier steps: 2 × HI)", "sort": "a molecule breaks one of a surface atom's bonds", "series": [{"series": "A molecule breaks one of a surface atom's bonds (the proton's relay: none; the surface: Ge(110), with one H on each top Ge atom; the site: 1; the bond: to *Ge (a back bond); the atom's end groups: I₃; the atom's bonds to the solid: 1; the earlier steps: 2 × HI)", "what_changes": "the etchant", "here": "I₂"}, {"series": "A molecule breaks one of a surface atom's bonds (the etchant: I₂; the proton's relay: none; the atom's end groups: I₃; the atom's bonds to the solid: 1; the earlier steps: 2 × HI; the kind of bond: one to the solid)", "what_changes": "the surface and its site", "here": "Ge(110), with one H on each top Ge atom; site 1; (*Ge)GeI₃; bond to *Ge (a back bond)"}, {"series": "A molecule breaks one of a surface atom's bonds (the etchant: I₂; the proton's relay: none; the surface: Ge(110), with one H on each top Ge atom; the site: 1; the atom's end groups at first: I; the kind of bond: one to the solid; the earlier steps' gas: HI)", "what_changes": "the number of earlier steps on that atom, and where an atom has unlike bonds the one that breaks", "here": "2, (*Ge)GeI₃, bond to *Ge (a back bond)"}, {"series": "A molecule breaks one of a surface atom's bonds (the etchant: X₂; the proton's relay: none; the surface: Ge(110), with one H on each top Ge atom; the site: 1; the bond: to *Ge (a back bond); the atom's end groups: X₃; the atom's bonds to the solid: 1; the earlier steps: 2 × HX)", "what_changes": "the halogen X", "here": "I"}], "method": "The structures were to be converged with r²SCAN+rVV10 on a slab, in the DFT code, after any search for them with a learned potential.", "no_result": "The step wasn't searched, since the product of the earlier step (*Ge)(*GeH)GeI₂ + HI(g) → (*Ge)GeI₃ + *GeH₂ rearranged as it relaxed. ", "run_times": ["r²SCAN+rVV10 relaxation, with the learned potential PET-MAD choosing the steps, 6 runs (84 to 88 atoms): 80 to 312 s each on 16 vCPUs (AMD EPYC, Intel Xeon).", "r²SCAN+rVV10 single point, with a search for lower electronic states, 6 runs (84 to 88 atoms): 173 to 464 s each on 16 vCPUs (AMD EPYC 9755, Intel Xeon 6975P-C).", "search for the lowest product with the learned potential PET-MAD and D3(BJ), 3 runs (86 to 88 atoms): 120 to 246 s each on 16 vCPUs (AMD EPYC, Intel Xeon).", "r²SCAN+rVV10 relaxation of a molecule in the DFT code, with the learned potential PET-MAD choosing the steps (2 atoms): 13 s on 8 vCPUs (AMD EPYC).", "r²SCAN+rVV10 single point of a molecule in the DFT code, with a search for lower electronic states (2 atoms): 13 s on 8 vCPUs (AMD EPYC)."]}